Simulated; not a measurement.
{"film": "amorphous In–Y oxide (In:Y = 5:1)", "defect": "one H in an oxygen vacancy", "series": "Single H atoms in oxygen vacancies in amorphous In–Y oxide (In:Y = 5:1), from site to site", "method": "Plane-wave PAW DFT in our DFT code, at the one k-point (¼, ¼, ¼) and at the film's own fixed lattice. r²SCAN found the structures, with the middle of a smooth cutoff at 330 eV in the searches and then at 540 eV. HSE06, DD-PBE0 and HISS are single points at those structures, at 510 eV. DD-PBE0 has 1/ε∞ = 0.248 of exact exchange, by the film's calculated ε∞, and HISS is a double range-separated hybrid. An even number of electrons was relaxed without spin, and then tested for a lower magnetic state in r²SCAN, but in the hybrids only at saddles with a narrow gap. \"HSE06, relaxed\" is no single point, but has each structure converged again in HSE06. At each charge DFT relaxed starting structures about the site, and for a full shell that stayed there a learned potential proposed more. The lowest form at the site was taken, which needn't be the lowest in the cell. Where hops were searched, it then settled, step by step, into any lower minimum that it reaches with its electrons kept, either over less than 0.2 eV or, if that minimum is no hop away, by a way no higher than its lowest hop. Values are for the settled form unless they say otherwise. Only forms with the H on metal were searched, and a hydroxyl beside trapped electrons may lie lower, as one did by 1.1 eV in r²SCAN in a cell of amorphous SnO₂. Further electrons count as the defect's if a metal within 4.2 Å of the H has a good share of them, so their trap may be a new bond beside it. Some starts at −1 moved metals, an O or the H by 1 to 3 Å to make room for one, and how fast such a form arises is unknown. The learned potential followed up only the first round of those starts, and only where that gave a new or lower form. A hop moves an O or H by over 1.5 Å to another site, or changes what an H is bonded to. It keeps any trapped electrons at every minimum and saddle on its way, and in r²SCAN has a barrier back of at least 0.15 eV. Its barrier is r²SCAN's highest saddle over the start, with no zero-point energy or correction for images. Where it has several, those within 0.1 eV of that one were tested too, and some lower ones, as where its prefactor is large. Its rate adds the waiting time over any of them that lengthens the wait by a quarter or more in some method. An untested one may still be the slowest. A rate is along that one way, and counts no time in any minimum but the start. A hop's end may fall further. A single hop may be undone, so these aren't the activation energies of diffusion. Climbing-image nudged elastic bands (NEBs) ran towards the likeliest neighbouring minima. A saddle was sought at each hump, and any that converged was relaxed down both sides, until saddles, or NEBs with no hump, joined the two ends, or a few rounds had run. The lowest hops found are given, with each sort of end in turn. Rates are from harmonic transition-state theory with quantum modes and no thermal expansion, times Skodje and Truhlar's tunnelling factor for a parabolic barrier. A prefactor is one saddle's rate divided by exp(−barrier/kT), so it includes the zero-point energy, which the barrier leaves out. Every method's rate has r²SCAN's prefactor, in which any other mode within 15 cm⁻¹ of zero counts as 15. The modes are the whole cell's, at the lower cutoff. Structures and charges are r²SCAN's. A metal counts as bonded to O and to H within 2.65 and 2.45 Å for In and 2.95 and 2.7 Å for Y. A bond to O is broken or made if it passes that by 0.15 Å on both sides. Coordinates are in Å from the O, the vacant site, the H or the middle of two H.", "film's_making": "The film is modelled by 6 cubic and periodic cells of 150 atoms, with no surface and no hydrogen of their own. They're fully oxidised (In at +3, Y at +3), so no cation dopes them, and they have no carriers. A learned potential cooled each from a melt, at 30 K/ps from 1,900 to 700 K, at no pressure. Its cations began mixed at random, and cells so small can't show whether they would separate. 2 more of this film's cells were dropped for beginning to crystallise. r²SCAN relaxed the cells to zero pressure, though a cube keeps a shear stress, mostly of 1 to 2 GPa, and aged them: it put a vacancy (neutral, and +2) or a proton at each O, or a hydride beside each metal atom, relaxed, undid that and relaxed again, and kept forms that were over 0.04 eV lower with no O–O or metal–metal bond. A wider search can still find lower ones. A sputtered or ALD film isn't made so, and its structure may differ.", "known_errors": "A random sample of defects was repeated, across some tens of amorphous oxides of In or Sn with various other cations. At the same structures, 55 r²SCAN barriers differed in VASP by 0.04 eV (root mean square; 5% of their mean). Against the RPA at the same structures, 227 barriers differed by 14% of their mean in r²SCAN, 8% in HSE06, 7% in DD-PBE0 and 18% in HISS (root mean squares). On average r²SCAN's were 7% lower, and HISS's 7% higher. The following tests are of the same methods in amorphous In–Ga–Zn oxides, and not in this film. At 34 sites r²SCAN's search was repeated with twice the effort and another seed. Of their 50 lowest barriers, 37 stayed within 0.05 eV. The rest moved by a median of 24%, and three several-fold, mostly as the defect began in another form. At the full cutoff and with opposite finite differences, 12 hops' r²SCAN prefactors moved by 0.08 of a decade (root mean square; 20%), but the harmonic approximation itself wasn't tested. Converged again in cells eight times as large, in r²SCAN at the lower cutoff, 61 barriers moved by 0.10 eV (root mean square; 12% of their mean), and most where the defect rearranges the film widely. Nine more had saddles whose filled level lay over r²SCAN's conduction edge or within 0.3 eV of it, and at least four of those ionised. Even with their electrons kept at the defect, the nine fell by 25% on average (17% in HSE06 at those structures), and two by over 75%.", "lab_check": "Nothing that this method gives for defects in this film has been checked against measurements. Against six measured amorphous oxides with Sn or Mg, HSE06's gaps were on average 31% too narrow, and HISS's and DD-PBE0's 12 and 15% off (root mean squares). What follows is of the same method in oxides of In, Ga and Zn alone. We found no measured barrier or rate that is known to be this defect's, so these values are unchecked. Models of films' anneals and transistors' drift that were built on like calculations have missed their tests against measurements.", "cell": {"atoms": "In50 Y10 O90", "side_Å": 12.67, "film's_density_g/cm³": 6.63}, "site": "cell 3, site 62 (In2Y2), an O that was chosen at random, apart from its cell's others", "charges": [{"charge": "+1", "start": {"vacant_O_site_in_the_perfect_film": {"its_metals_(and_how_many_O_each_has)": "In at 2.16 Å (5 O), In at 2.18 Å (6 O), Y at 2.33 Å (7 O), Y at 2.38 Å (6 O)", "Bader_charge_e": -1.35, "electron's_potential_energy_over_the_mean_at_O_eV": 0.04}, "hydrogen_is": "H on metal", "hydrogen": [{"nearest_O_Å": 2.529, "its_metals": "In at 1.95 Å (5 O), Y at 2.37 Å (6 O), In at 2.40 Å (5 O), Y at 2.54 Å (5 O)", "Bader_charge_e": -0.56}]}, "search": "48 relaxations at neighbouring places, 14 NEBs and 22 saddles", "ionising": "It can give electrons to the conduction band, as it becomes a hydroxyl. In r²SCAN the lowest such way found has its top 1.05 eV over the start. That is only an upper bound, and has no rate, since the band lies well over its true edge at this k-point.", "hops": [{"hop": "H moves among the metals", "saddles_on_the_way": 2, "H_moves_Å": [2.72], "film's_change": {"furthest_move": "O by 2.52 Å", "move_over_0.5_Å": "4 O", "bonds_broken": "5 In–O and 1 Y–O", "bonds_made": "4 In–O and 2 Y–O"}, "saddle": {"its_unstable_mode_moves_most": "O", "hydrogen": [{"nearest_O_Å": 2.53, "its_metals": "In at 1.82 Å (4 O), Y at 2.39 Å (6 O)", "Bader_charge_e": -0.49}], "moving_O's_metals": "In at 2.07 Å (6 O), Y at 2.16 Å (6 O), In at 2.17 Å (5 O)", "atoms_within_3.5_Å_of_the_moving_O_xyz": "O 0.00 0.00 0.00; In 0.56 0.72 1.86; Y -0.67 -1.95 -0.65; In 0.00 1.12 -1.86; H 0.12 -2.12 1.60; O 2.04 0.67 -1.61; O -0.51 2.66 0.93; O -0.79 -0.67 -2.74; O -1.67 0.58 2.36; In -2.41 1.72 0.71; Y 2.77 -1.19 -0.71; O -2.77 0.80 -1.29; O 1.21 -2.48 -1.72; O 2.44 1.70 1.34; O -2.61 -2.08 0.57", "imaginary_wavenumber_cm⁻¹": 68}, "end": {"hydrogen_is": "H on metal", "hydrogen": [{"nearest_O_Å": 2.454, "its_metals": "In at 1.79 Å (5 O), In at 2.17 Å (5 O)", "Bader_charge_e": -0.43}]}, "end_over_the_start_eV": {"r²SCAN": 0.15, "HSE06": 0.07, "DD-PBE0": 0.07, "HISS": 0.04}, "barrier_eV": {"r²SCAN": 0.55, "HSE06": 0.51, "DD-PBE0": 0.51, "HISS": 0.47, "HSE06, relaxed": 0.5}, "barrier's_range_across_methods": {"eV": 0.08, "percent_of_their_mean": 16}, "zero-point_change_eV": 0.0, "rates": {"100 °C": {"prefactor_THz": 6.8, "log10_of_the_rate_per_second": {"r²SCAN": 5.4, "HSE06": 6.0, "DD-PBE0": 6.0, "HISS": 6.4, "HSE06, relaxed": 6.0}, "range_in_decades": 1.1, "H's_rate_over_D's": 1.0}, "250 °C": {"prefactor_THz": 7.7, "log10_of_the_rate_per_second": {"r²SCAN": 7.6, "HSE06": 8.0, "DD-PBE0": 8.0, "HISS": 8.3, "HSE06, relaxed": 8.0}, "range_in_decades": 0.8, "H's_rate_over_D's": 1.0}, "400 °C": {"prefactor_THz": 8.2, "log10_of_the_rate_per_second": {"r²SCAN": 8.8, "HSE06": 9.1, "DD-PBE0": 9.1, "HISS": 9.4, "HSE06, relaxed": 9.1}, "range_in_decades": 0.6, "H's_rate_over_D's": 1.0}}, "notes": ["At the end, relaxing in HSE06 led to another structure, with a move of 0.9 Å, so that has no value."]}, {"hop": "from H on metal to a hydroxyl", "saddles_on_the_way": 2, "H_moves_Å": [2.78], "film's_change": {"furthest_move": "In by 0.88 Å", "move_over_0.5_Å": "1 In and 1 O", "bonds_broken": "3 In–O", "bonds_made": "1 In–O and 1 Y–O"}, "saddle": {"its_unstable_mode_moves_most": "H", "hydrogen": [{"nearest_O_Å": 1.505, "its_metals": "In at 1.77 Å (4 O), Y at 2.29 Å (6 O)", "Bader_charge_e": -0.13}], "atoms_within_3.5_Å_of_the_moving_H_xyz": "H 0.00 0.00 0.00; O -1.11 0.40 -0.93; In 0.71 0.49 1.55; Y -0.73 -1.80 -1.21; O 1.64 0.63 -1.87; O -1.80 0.64 1.87; In -2.25 1.78 0.16; In -0.28 1.21 -2.70; O -0.55 2.99 0.53; O 2.41 1.76 0.92; Y 2.81 -1.19 -1.39; O -2.68 -2.05 0.02; O 0.22 -3.37 0.30; O 1.92 -0.90 2.70", "imaginary_wavenumber_cm⁻¹": 939}, "end": {"hydrogen_is": "a hydroxyl", "hydrogen": [{"nearest_O_Å": 0.999, "next_O_Å": 1.73, "between_those_O_Å": 2.57, "nearest_O's_metals": "In at 2.16 Å (6 O), In at 2.21 Å (6 O), Y at 2.42 Å (6 O)", "Bader_charge_e": 0.59}], "trapped_electrons": {"of_the_highest_filled_level": "In with 4 O has 28% (and gains 0.95 e), Y with 6 O has 5% (and gains 0.02 e)", "closest_of_those_metals": "In–Y at 3.56 Å, against 3.51 in the perfect film"}}, "end_over_the_start_eV": {"r²SCAN": 0.45, "HSE06": 0.34, "DD-PBE0": 0.35, "HISS": 0.44}, "barrier_eV": {"r²SCAN": 1.4, "HSE06": 1.24, "DD-PBE0": 1.26, "HISS": 1.21, "HSE06, relaxed": 1.21}, "barrier's_range_across_methods": {"eV": 0.19, "percent_of_their_mean": 15}, "zero-point_change_eV": 0.03, "rates": {"100 °C": {"prefactor_THz": 7.8, "log10_of_the_rate_per_second": {"r²SCAN": -6.0, "HSE06": -3.9, "DD-PBE0": -4.1, "HISS": -3.5, "HSE06, relaxed": -3.4}, "range_in_decades": 2.6, "H's_rate_over_D's": 1.9}, "250 °C": {"prefactor_THz": 7.4, "log10_of_the_rate_per_second": {"r²SCAN": -0.6, "HSE06": 0.9, "DD-PBE0": 0.8, "HISS": 1.2, "HSE06, relaxed": 1.2}, "range_in_decades": 1.9, "H's_rate_over_D's": 1.6}, "400 °C": {"prefactor_THz": 7.4, "log10_of_the_rate_per_second": {"r²SCAN": 2.4, "HSE06": 3.6, "DD-PBE0": 3.5, "HISS": 3.8, "HSE06, relaxed": 3.8}, "range_in_decades": 1.4, "H's_rate_over_D's": 1.5}}, "notes": ["At the end, relaxing in HSE06 led to another structure, with a move of 0.6 Å, so that has no value."]}]}], "note_on_the_runs": "A run of rough relaxations has up to four, with the time of all and the steps of the longest.", "run_times": ["rough r²SCAN relaxations of a search, in our DFT code, 13 runs (150 atoms): 421 to 3,118 s each on 4 vCPUs (AMD EPYC, Intel Xeon).", "rough r²SCAN bands, with their saddles and descents, in our DFT code, 14 runs (150 atoms): 461 to 5,717 s each on 4 vCPUs (AMD EPYC, Intel Xeon).", "r²SCAN saddle search and single point, in our DFT code, 3 runs (150 atoms): 229 to 475 s each on 8 vCPUs (AMD EPYC, Intel Xeon).", "single points in HSE06, DD-PBE0, HISS, with the search for lower states, in our DFT code, 4 runs (150 atoms): 41 to 66 s each on one H100.", "HSE06 saddle search and single point, in our DFT code, 2 runs (150 atoms): 37 to 43 s each on one H100.", "r²SCAN relaxation and single point, in our DFT code, 2 runs (150 atoms): 409 to 470 s each on 8 vCPUs (Intel Xeon).", "HSE06 relaxation and single point, in our DFT code, 2 runs (150 atoms): 24 s each on one H100.", "the whole cell's rough r²SCAN force constants, by finite differences, in our DFT code, 3 runs (150 atoms): 162 to 206 s each on one H100."]}